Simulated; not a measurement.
{"formula": "SrHf4(PO4)6", "space_group": "R-3", "property": "orbital make-up of the electronic states", "method": {"name": "r²SCAN, with Löwdin's projections of the states", "program": "our DFT code", "known_error": "In our tests on 61 crystals, our DFT code and VASP agreed within 0.05 eV on a centre and 1 point on a share nine times in ten, but another choice of orbitals often changes a share by 10 to 60% of itself, and typically moves a centre by 0.1 eV, or by 0.3 for an early metal's d and 0.7 for a metal's p."}, "notes": ["Our DFT code projects the states on free atoms' orbitals, made orthogonal by Löwdin's method, and our own script averages over energy, so counts and shares are approximate.", "A shell's centre is the mean energy of the middle 80% of its filled states, over all its element's atoms, and its marks are the means around their 10% and 90% points. Its count includes its share of the bonds, so a formally empty shell has one too.", "What a shell has below the lowest energy that is counted, as in the 2s bands of N, O and F, is left out, so its count can be short.", "Energies are from the valence-band top, and states are counted down to −12 eV. A shell may have gaps between its marks, so its centre is a mean and needn't be a level. Weight in a distant band can pull a mark far out, and the centre too.", "The shares of the highest filled and the lowest empty state are means over any states that are degenerate with them. Those within 0.3 eV can differ, since a flatter band nearby can outweigh that state.", "The rest of the states lies in shells that aren't named, such as most elements' outer s, or in no orbital, as between the atoms. Most metals' empty p shells aren't projected on, so their neighbours' counts and shares take in part of that weight.", "The empty d shell of Sr is projected on for the shares, and not for the counts.", "The d shell of Sr is wide enough to take in part of the neighbours' states, so its weight in the filled states can be too high.", "These states are calculated without spin–orbit coupling, which would split Hf 5d.", "The remaining notes are on the crystal's structure and ground state.", "The gap in r²SCAN is typically 20 to 30% too narrow, by our tests."], "structure": {"cell": {"a": 8.682, "c": 23.375}, "sites": [["Sr", "3a", 0, 0, 0], ["Hf", "6c", 0, 0, 0.1493], ["Hf", "6c", 0, 0, 0.355], ["P", "18f", 0.007, 0.2901, 0.748], ["O", "18f", 0.0045, 0.1833, 0.0886], ["O", "18f", 0.0059, 0.8095, 0.1966], ["O", "18f", 0.0584, 0.2193, 0.4024], ["O", "18f", 0.0669, 0.219, 0.6979]], "relaxed_in": "r²SCAN", "starting_structure": "a guess, made by putting other elements into another crystal's structure, and relaxing or resizing it with learned potentials"}, "values": {"filled_shells": {"Hf 5d": {"electrons_per_atom": 1.7, "centre_eV": -3.81, "lower_mark_eV": -7.1, "upper_mark_eV": -1.1}, "P 3p": {"electrons_per_atom": 1.0, "centre_eV": -4.95, "lower_mark_eV": -6.0, "upper_mark_eV": -2.3}, "O 2p": {"electrons_per_atom": 5.0, "centre_eV": -2.6, "lower_mark_eV": -6.2, "upper_mark_eV": -0.4}}, "shares_within_0.3_eV_of_the_valence_band_top_percent": {"O 2p": 98, "Hf 5d": 1, "the rest": 1}, "shares_within_0.3_eV_of_the_conduction_band_bottom_percent": {"Hf 5d": 70, "O 2p": 8, "P 3p": 5, "Sr 4d": 4, "the rest": 12}, "shares_of_the_highest_filled_state_percent": {"O 2p": 99, "the rest": 1}, "shares_of_the_lowest_empty_state_percent": {"Hf 5d": 61, "Sr 4d": 10, "O 2p": 7, "P 3p": 5, "the rest": 18}}, "ground_state": {"method": "r²SCAN", "program": "our DFT code", "energy_above_hull_meV_per_atom": 0, "magnetic_order": "none"}, "run_times": {"this_property": ["Our DFT code, r²SCAN single point with density of states, 2 runs (35 atoms, 4×4×4 k-mesh, 8×8×8 k-mesh for the density of states): 73 to 75 s each on 16 vCPUs (AMD EPYC).", "Of these, the runs added for the analysis of the shells (methods run: r²SCAN) used 20 vCPU-minutes.", "Of these, the runs added for the analysis of the band edges (methods run: r²SCAN) used 19 vCPU-minutes.", "A calculation may also rest on runs that weren't added for it."]}}